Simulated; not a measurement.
{"series": "The size of Zn on a site of B in crystals with a gap, at the charge 0", "what_changes": "the host", "about": "These values are gathered from the members' own records, and the series may have further members that aren't given here. A pair of members is compared in the methods that have both. The methods disagree on it if two put it in opposite orders, each by more than any stated margin, and it's otherwise too close to tell if one is within that margin. Signs are counted likewise. A percentage is null where the mean size is within the margin. Agreement between methods doesn't show that they're right.", "quantities": [{"quantity": "the relaxation volume, in Å³", "methods_and_checks": ["Plane-wave PAW DFT, from supercells' stresses, with each method on its own lattice. Against measurements, and as a share of their mean size, HSE06 missed the volumes of 12 dopants in Si, Ge, GaAs and diamond by 20% on average, the pressure shifts of 16 levels in Si, Ge, GaAs and InP by 19%, and the traceless dipoles of 6 defects in Si and diamond by 26%, with every clear sign right. Most of those levels' shifts are largely the band's own. No other host was checked, and so no oxide or nitride."], "members": [{"member": "zinc-blende BAs", "HSE06": 14.6, "DD-r²SCAN": 14.3, "r²SCAN": 14.3}, {"member": "zinc-blende BN", "HSE06": 9.5, "DD-r²SCAN": 9.5, "r²SCAN": 9.5}], "agreement": {"margin": 0.7, "all methods": {"on_each_member's_sign": {"agree": 2, "disagree": 0}, "on_each_pair's_order": {"agree": 1, "disagree": 0}}, "DD-r²SCAN against HSE06": {"on_each_member's_sign": {"agree": 2, "disagree": 0}, "on_each_pair's_order": {"agree": 1, "disagree": 0}, "mean_difference": -0.15, "mean_absolute_difference_as_percent_of_the_mean_size": 1.2, "mean_absolute_difference_in_changes_between_members_as_percent_of_their_mean_size": 5.9}, "r²SCAN against HSE06": {"on_each_member's_sign": {"agree": 2, "disagree": 0}, "on_each_pair's_order": {"agree": 1, "disagree": 0}, "mean_difference": -0.15, "mean_absolute_difference_as_percent_of_the_mean_size": 1.2, "mean_absolute_difference_in_changes_between_members_as_percent_of_their_mean_size": 5.9}}}]}